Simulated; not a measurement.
{"formula": "Fr2LiAlAs2", "space_group": "Ibam", "property": "Bader charges", "method": {"name": "r²SCAN+rVV10, with Bader's analysis of the density", "program": "our DFT code", "known_error": "In our tests on over 100 crystals, our DFT code's and VASP's mean charges of an element differed by 0.01 e in the median, and by about 0.3 e at most, in perchlorates, where our DFT code's match a calculation with all the electrons."}, "notes": ["A Bader charge is not an oxidation state: in a salt it's usually smaller, and in an alloy it also counts how the atoms share the space.", "Our own script averages the atoms' charges, and gives any maximum of the density on a bond between two like atoms of a non-metal or metalloid to those atoms.", "The values leave out spin–orbit coupling.", "The remaining notes are on the crystal's structure and ground state.", "Nearly all the compounds of Fr from which the hull is built are copies of like elements' compounds, so a missing competing phase is likelier than usual.", "The gap in r²SCAN+rVV10 is typically 20 to 30% too narrow, by our tests."], "structure": {"cell": {"a": 6.463, "b": 17.416, "c": 6.371}, "sites": [["Fr", "8j", 0.2269, 0.1731, 0], ["Li", "4a", 0, 0, 0.25], ["Al", "4b", 0.5, 0, 0.25], ["As", "8j", 0.2211, 0.4235, 0]], "relaxed_in": "r²SCAN+rVV10", "starting_structure": "a guess, made by putting other elements into another crystal's structure, with its cell estimated from like compounds, by learned potentials and a fit to DFT's volumes"}, "values": {"mean_charges_e": {"Fr": 0.68, "Li": 0.87, "Al": 1.96, "As": -2.1}, "mean_basin_volumes_Å3": {"Fr": 41.5, "Li": 4.0, "Al": 7.8, "As": 42.2}}, "ground_state": {"method": "r²SCAN+rVV10", "program": "our DFT code", "energy_above_hull_meV_per_atom": 0, "magnetic_order": "none"}, "run_times": {"this_property": ["Our DFT code, r²SCAN+rVV10 single point with Bader charges (12 atoms, 120 k-points): 71 s on 4 vCPUs (Intel Xeon)."]}}